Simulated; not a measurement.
{"series": "Single impacts of Xe at 6.8 eV on bare Pt(111), aimed at point 22 of an evenly scattered sequence", "what_changes": "the angle from the normal", "about": "These values are gathered from the members' own records, and the series may have further members that aren't given here. A pair of members is compared in the methods that have both. The methods disagree on it if two put it in opposite orders, each by more than any stated margin, and it's otherwise too close to tell if one is within that margin. Signs are counted likewise. A percentage is null where the mean size is within the margin. Agreement between methods doesn't show that they're right.", "quantities": [{"quantity": "the share of its energy that the projectile takes away, in %", "methods_and_checks": ["Each value is from one trajectory of a neutral atom into a slab at rest, by Born–Oppenheimer dynamics in VASP in the functional that is named. In r²SCAN this method passed our check against measured scattering and trapping of noble gases on Pt and W, which doesn't test damage or sputtering. The periodic cells are small, which can change what leaves and the damage. Such cells were tested against much larger ones with Ar, on a learned potential. Where either cell lost an atom off its top, both lost as many in about 70%. The counts of broken bonds differed by 28% of their mean. Bonds are judged by distance."], "members": [{"member": "30°", "note": "In r²SCAN: The Xe is reflected, and keeps 3.36 eV (49.3% of its energy). Nothing else leaves within 399 fs. No bond is left broken or new.", "r²SCAN": 49.3}, {"member": "45°", "note": "In r²SCAN: The Xe is reflected, and keeps 4.58 eV (67.4% of its energy). Nothing else leaves within 417 fs. No bond is left broken or new.", "r²SCAN": 67.4}]}, {"quantity": "the projectile's greatest depth beneath the host's highest atom, in Å", "methods_and_checks": ["Each value is from one trajectory of a neutral atom into a slab at rest, by Born–Oppenheimer dynamics in VASP in the functional that is named. In r²SCAN this method passed our check against measured scattering and trapping of noble gases on Pt and W, which doesn't test damage or sputtering."], "members": [{"member": "30°", "r²SCAN": -1.84}, {"member": "45°", "r²SCAN": -1.95}]}, {"quantity": "the greatest kinetic energy of any of the slab's atoms, in eV", "methods_and_checks": ["Each value is from one trajectory of a neutral atom into a slab at rest, by Born–Oppenheimer dynamics in VASP in the functional that is named. In r²SCAN this method passed our check against measured scattering and trapping of noble gases on Pt and W, which doesn't test damage or sputtering."], "members": [{"member": "30°", "r²SCAN": 1.81}, {"member": "45°", "r²SCAN": 0.96}]}, {"quantity": "the potential energy at the step with the greatest force on the projectile, in eV", "methods_and_checks": ["Single points in VASP on structures from one r²SCAN trajectory for each member, counted from the slab at rest and the projectile far away. All the methods share those structures, and what an impact leaves is partly chance, so their agreement doesn't make a jump between members a trend. No such energy has been checked against a measurement."], "members": [{"member": "30°", "r²SCAN": 3.15, "r²SCAN+rVV10": 2.83, "PBEsol": 2.61, "RPBE": 3.95}, {"member": "45°", "r²SCAN": 2.13, "r²SCAN+rVV10": 1.82, "PBEsol": 1.66, "RPBE": 2.87}], "agreement": {"margin": 0.2, "all methods": {"on_each_member's_sign": {"agree": 2, "disagree": 0}, "on_each_pair's_order": {"agree": 1, "disagree": 0}}, "r²SCAN+rVV10 against r²SCAN": {"on_each_member's_sign": {"agree": 2, "disagree": 0}, "on_each_pair's_order": {"agree": 1, "disagree": 0}, "mean_difference": -0.315, "mean_absolute_difference_as_percent_of_the_mean_size": 11.9, "mean_absolute_difference_in_changes_between_members_as_percent_of_their_mean_size": 1.0}, "PBEsol against r²SCAN": {"on_each_member's_sign": {"agree": 2, "disagree": 0}, "on_each_pair's_order": {"agree": 1, "disagree": 0}, "mean_difference": -0.505, "mean_absolute_difference_as_percent_of_the_mean_size": 19.1, "mean_absolute_difference_in_changes_between_members_as_percent_of_their_mean_size": 6.9}, "RPBE against r²SCAN": {"on_each_member's_sign": {"agree": 2, "disagree": 0}, "on_each_pair's_order": {"agree": 1, "disagree": 0}, "mean_difference": 0.77, "mean_absolute_difference_as_percent_of_the_mean_size": 29.2, "mean_absolute_difference_in_changes_between_members_as_percent_of_their_mean_size": 5.9}}}]}